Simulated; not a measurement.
{"series": "Wet etching by F⁻, with 2 further water molecules: SiF₃ bound to another Si through O", "what_changes": "the group that leaves", "about": "These values are gathered from the members' own records, and the series may have further members that aren't given here. A pair of members is compared in the methods that have both. The methods disagree on it if two put it in opposite orders, each by more than any stated margin, and it's otherwise too close to tell if one is within that margin. Signs are counted likewise. A percentage is null where the mean size is within the margin. Agreement between methods doesn't show that they're right.", "quantities": [{"quantity": "the free-energy barrier at 25 °C, in kJ/mol, as the largest rise from the separate reactants, their complex or an intermediate", "methods_and_checks": ["Each cluster is a free molecule, whose name gives the bond that breaks after a dash, or as atoms 1 and 2 of its SMILES, and one step's rate isn't a film's etch rate. The functionals' values are def2-TZVPD single points by PySCF 2.15.1, in SMD water unless another continuum is named, on B3LYP-D4's structures, which a learned potential proposed, and with B3LYP-D4's vibrations. Any CCSD(T) is Psi4 1.11's DLPNO, with MP2's correction to the basis limit and ωB97M-V's solvation. The separate reactants are the cluster alone, and the etchant with its waters, each at 1 mol/L but for water, which is pure. Every method's barrier is along the path whose top is the lowest found by ωB97M-V, though it may start from a minimum beside that path, and every method's highest free energy is on that same path, which needn't be the lowest by the other methods. These calculations missed their check against measurements. ωB97M-V's barriers are 13 kJ/mol (17%) off on average for molecules in water, and order 49 of 53 clearly different pairs rightly, but its differences are about as far off as the measured ones are large. Against films' etch rates it's 27 kJ/mol (30%) off for Si, Ge and their compounds, and 44 (54%) too low for metals' oxides. It orders only 24 of 35 clear pairs of films rightly, and wrongly makes nitride faster than silica in dilute HF, and Ge slower than Si in H₂O₂."], "members": [{"member": "SiF₃–OSiH₃", "note": "Associative.", "ωB97M-V": 48.9, "PBE0-D3(BJ)": 46.6, "r²SCAN-D4": 36.9, "LC-ωPBE-D3(BJ)": 43.8, "CCSD(T)": 62.2, "ωB97M-V in C-PCM": 48.6}, {"member": "SiF₃–OSi(OH)₃", "note": "Associative.", "ωB97M-V": 46.2, "PBE0-D3(BJ)": 48.8, "r²SCAN-D4": 38.4, "LC-ωPBE-D3(BJ)": 43.1, "CCSD(T)": 59.6, "ωB97M-V in C-PCM": 48.7}], "agreement": {"margin": 4.0, "all methods": {"on_each_member's_sign": {"agree": 2, "disagree": 0}, "on_each_pair's_order": {"agree": 0, "disagree": 0, "too_close_to_tell": 1}}, "PBE0-D3(BJ) against ωB97M-V": {"on_each_member's_sign": {"agree": 2, "disagree": 0}, "on_each_pair's_order": {"agree": 0, "disagree": 0, "too_close_to_tell": 1}, "mean_difference": 0.15, "mean_absolute_difference_as_percent_of_the_mean_size": 5.2, "mean_absolute_difference_in_changes_between_members_as_percent_of_their_mean_size": null}, "r²SCAN-D4 against ωB97M-V": {"on_each_member's_sign": {"agree": 2, "disagree": 0}, "on_each_pair's_order": {"agree": 0, "disagree": 0, "too_close_to_tell": 1}, "mean_difference": -9.9, "mean_absolute_difference_as_percent_of_the_mean_size": 20.8, "mean_absolute_difference_in_changes_between_members_as_percent_of_their_mean_size": null}, "LC-ωPBE-D3(BJ) against ωB97M-V": {"on_each_member's_sign": {"agree": 2, "disagree": 0}, "on_each_pair's_order": {"agree": 0, "disagree": 0, "too_close_to_tell": 1}, "mean_difference": -4.1, "mean_absolute_difference_as_percent_of_the_mean_size": 8.6, "mean_absolute_difference_in_changes_between_members_as_percent_of_their_mean_size": null}, "CCSD(T) against ωB97M-V": {"on_each_member's_sign": {"agree": 2, "disagree": 0}, "on_each_pair's_order": {"agree": 0, "disagree": 0, "too_close_to_tell": 1}, "mean_difference": 13.4, "mean_absolute_difference_as_percent_of_the_mean_size": 28.1, "mean_absolute_difference_in_changes_between_members_as_percent_of_their_mean_size": null}, "ωB97M-V in C-PCM against ωB97M-V": {"on_each_member's_sign": {"agree": 2, "disagree": 0}, "on_each_pair's_order": {"agree": 0, "disagree": 0, "too_close_to_tell": 1}, "mean_difference": 1.1, "mean_absolute_difference_as_percent_of_the_mean_size": 2.9, "mean_absolute_difference_in_changes_between_members_as_percent_of_their_mean_size": null}}}, {"quantity": "the path's highest free energy above the separate reactants at 25 °C, in kJ/mol", "methods_and_checks": ["Each cluster is a free molecule, whose name gives the bond that breaks after a dash, or as atoms 1 and 2 of its SMILES, and one step's rate isn't a film's etch rate. The functionals' values are def2-TZVPD single points by PySCF 2.15.1, in SMD water unless another continuum is named, on B3LYP-D4's structures, which a learned potential proposed, and with B3LYP-D4's vibrations. Any CCSD(T) is Psi4 1.11's DLPNO, with MP2's correction to the basis limit and ωB97M-V's solvation. The separate reactants are the cluster alone, and the etchant with its waters, each at 1 mol/L but for water, which is pure. Every method's barrier is along the path whose top is the lowest found by ωB97M-V, though it may start from a minimum beside that path, and every method's highest free energy is on that same path, which needn't be the lowest by the other methods. These calculations missed their check against measurements. ωB97M-V's barriers are 13 kJ/mol (17%) off on average for molecules in water, and order 49 of 53 clearly different pairs rightly, but its differences are about as far off as the measured ones are large. Against films' etch rates it's 27 kJ/mol (30%) off for Si, Ge and their compounds, and 44 (54%) too low for metals' oxides. It orders only 24 of 35 clear pairs of films rightly, and wrongly makes nitride faster than silica in dilute HF, and Ge slower than Si in H₂O₂."], "members": [{"member": "SiF₃–OSiH₃", "ωB97M-V": 24.2, "PBE0-D3(BJ)": 28.2, "r²SCAN-D4": 21.3, "LC-ωPBE-D3(BJ)": 29.5, "CCSD(T)": 27.3, "ωB97M-V in C-PCM": 28.9}, {"member": "SiF₃–OSi(OH)₃", "ωB97M-V": 3.2, "PBE0-D3(BJ)": 1.7, "r²SCAN-D4": -6.6, "LC-ωPBE-D3(BJ)": 8.8, "CCSD(T)": 9.6, "ωB97M-V in C-PCM": -0.4}], "agreement": {"margin": 4.0, "all methods": {"on_each_member's_sign": {"agree": 1, "disagree": 1}, "on_each_pair's_order": {"agree": 1, "disagree": 0}}, "PBE0-D3(BJ) against ωB97M-V": {"on_each_member's_sign": {"agree": 1, "disagree": 0, "too_close_to_tell": 1}, "on_each_pair's_order": {"agree": 1, "disagree": 0}, "mean_difference": 1.25, "mean_absolute_difference_as_percent_of_the_mean_size": 20.1, "mean_absolute_difference_in_changes_between_members_as_percent_of_their_mean_size": 26.2}, "r²SCAN-D4 against ωB97M-V": {"on_each_member's_sign": {"agree": 1, "disagree": 0, "too_close_to_tell": 1}, "on_each_pair's_order": {"agree": 1, "disagree": 0}, "mean_difference": -6.35, "mean_absolute_difference_as_percent_of_the_mean_size": 46.4, "mean_absolute_difference_in_changes_between_members_as_percent_of_their_mean_size": 32.9}, "LC-ωPBE-D3(BJ) against ωB97M-V": {"on_each_member's_sign": {"agree": 1, "disagree": 0, "too_close_to_tell": 1}, "on_each_pair's_order": {"agree": 1, "disagree": 0}, "mean_difference": 5.45, "mean_absolute_difference_as_percent_of_the_mean_size": 39.8, "mean_absolute_difference_in_changes_between_members_as_percent_of_their_mean_size": 1.4}, "CCSD(T) against ωB97M-V": {"on_each_member's_sign": {"agree": 1, "disagree": 0, "too_close_to_tell": 1}, "on_each_pair's_order": {"agree": 1, "disagree": 0}, "mean_difference": 4.75, "mean_absolute_difference_as_percent_of_the_mean_size": 34.7, "mean_absolute_difference_in_changes_between_members_as_percent_of_their_mean_size": 15.7}, "ωB97M-V in C-PCM against ωB97M-V": {"on_each_member's_sign": {"agree": 1, "disagree": 0, "too_close_to_tell": 1}, "on_each_pair's_order": {"agree": 1, "disagree": 0}, "mean_difference": 0.55, "mean_absolute_difference_as_percent_of_the_mean_size": 30.3, "mean_absolute_difference_in_changes_between_members_as_percent_of_their_mean_size": 39.5}}}]}